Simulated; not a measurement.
{"formula": "Ti3Ga5", "space_group": "Cmcm", "property": "plasma frequency and Fermi velocity", "method": {"name": "r²SCAN", "program": "The DFT code and BoltzTraP2 26.3.1", "known_error": "In our tests on 28 metals, its plasma frequencies missed the measured ones by 13% in the median and were mostly too high, most of all in the magnets Fe and FeSn, at 1.7 and 2.6 times the measured."}, "notes": ["BoltzTraP2 interpolated the bands from 396 irreducible k-points. The sums over the Fermi surface are at 300 K, without spin–orbit coupling. The plasma frequency is Drude's, unscreened. All electrons are taken to have one mean free path λ, which isn't calculated. Correlations that make electrons heavier are left out."], "structure": {"cell": {"a": 8.402, "b": 6.779, "c": 8.713}, "sites": [["Ti", "4c", 0, 0.1245, 0.25], ["Ti", "8e", 0.2921, 0, 0], ["Ga", "4c", 0, 0.503, 0.25], ["Ga", "8f", 0, 0.1879, 0.5445], ["Ga", "8g", 0.2161, 0.7888, 0.25]], "relaxed_in": "r²SCAN", "starting_structure": "a guess, made by putting other elements into another crystal's structure, and relaxing or resizing it with learned potentials"}, "values": {"plasma_frequency_eV": 2.78, "rms_fermi_velocity_1e5_m_per_s": 3.22, "resistivity_times_mean_free_path_1e-16_ohm_m2": 21.9, "lowest_plasma_frequency_eV": 2.63, "highest_plasma_frequency_eV": 2.9, "resistivity_times_mean_free_path_along_best_axis_1e-16_ohm_m2": 21.2, "resistivity_times_mean_free_path_along_worst_axis_1e-16_ohm_m2": 22.3}, "ground_state": {"method": "r²SCAN", "program": "dft", "energy_above_hull_meV_per_atom": 44, "magnetic_order": "none"}, "notes_on_the_results": {"notes": ["The plasma frequency is 2.90 eV along c, 2.80 along b and 2.63 along a, with a root mean square of 2.78. On their own k-mesh, these sums have 0.44 states per eV and atom at the Fermi level.", "The resistivity times λ is 21.2 × 10⁻¹⁶ Ω m² along c, 22.2 along a and 22.3 along b, with a harmonic mean of 21.9.", "The remaining notes are on the crystal's structure and ground state.", "Another structure of this formula, one built by analogy with a form of Ti₃Al₅, in space group Pmmm, lies 25 meV per atom below the crystal."]}, "run_times": {"this_property": ["r²SCAN single point with band energies, 5 runs (16 atoms, 192 k-points): from 9 s (bands at 64 k-points) to 36 s (bands at 320 k-points) on 16 vCPUs (Intel Xeon), summing to 2.2 min.", "BoltzTraP2, band interpolation and Boltzmann transport, 3 runs (16 atoms, 8 bands): from 2 s (64 irreducible k-points) to 2 s (396 irreducible k-points) on 4 vCPUs (AMD EPYC), summing to 6 s.", "Together these used 36 vCPU-minutes."]}}